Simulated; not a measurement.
{"material": "Pm-3m MgAg(100) on Fm-3m CaS(100)", "family": "metals on semiconductors and insulators", "design": {"substrate": "CaS", "film": "MgAg", "fit": 1}, "method": "One abrupt interface between two stoichiometric slabs in vacuum, at 0 K, with the film strained to the substrate. Indices are on the axes of each space group's standard setting. Each crystal was relaxed beforehand in r²SCAN+rVV10 in VASP. The learned potential PET-MAD ranked its faces and endings, and with D3 chose the arrangement, and but for magnetic metals and some other magnets set the film's thinning and inner displacements and each slab's far face, which DFT holds as they are. r²SCAN+rVV10 in our DFT code (PAW, 480 eV, dipole correction) relaxed up to 6 Å on each side of the interface, and the same atoms of each slab alone, for up to three pairs of endings. The values are those of the pair with the highest work of separation less the cost of its two cuts, which is the potential's less what the bare slabs gain in DFT. Band edges are those of the unstrained bulk crystals in HSE06, plus any spin–orbit shift from r²SCAN in VASP, lined up by the atoms' potentials in each slab's middle, and followed to the interface along any field there.", "check_against_measurements": {"summary": "The barriers were compared with published measurements on 249 pairs, whatever face was measured and with a pair's two barriers related by its measured gap, and were 0.45 eV off for electrons and 0.53 for holes (root mean square), with the largest misses on wide gaps. Their differences between two substrates under one metal beat predicting none, though for electrons only narrowly without the gaps of over 5 eV, but those between two metals on one substrate didn't: they were 0.44 eV off against 0.38, though 70% of those measured at 0.2 eV or more had the right sign. The works were compared with those of 62 pairs, mostly from liquid drops on ceramics or glass and then raised by 28% (the median by which the solid metals' calculated surface energies exceed their liquids' measured surface tensions), and were 0.76 J/m² too high on average, most of all on nitrides, SiC and diamond, and their differences were worse than predicting none (1.04 against 0.54 J/m²). The dipole is unchecked. Where two metals' barriers were calculated to differ by 0.65 eV or more, the measured difference was typically a third of that, so a ranking of metals is the calculation's, and may not hold in real contacts. The 25 electron barriers that were calculated at 0.6 eV or less, with 1.5 eV or more for holes, were 0.5 eV too low on average. About a fifth of the library was added after this comparison: most of its magnets, ordered alloys and semimetals, every crystal of over 24 atoms, and those with Pr, Nd or a noble gas. Eleven electron barriers with those metals, seven of them Cr's, were then 0.77 eV off, or 0.43 without Cr on BN, which was 2.2 eV too low. Three more were stopped unfinished.", "properties": {"electron barrier": {"bar": "missed, with an error in a change of substrate of 0.63 eV, against a bar of 0.40 and 1.31 for predicting no change", "least_change_taken_as_resolved": "0.65 eV"}, "hole barrier": {"bar": "missed, with an error in a change of substrate of 0.80 eV, against a bar of 0.40 and 1.71 for predicting no change", "least_change_taken_as_resolved": "0.8 eV"}}, "failed": {"a barrier's change between two metals on one substrate": "an error of 0.44 eV, against a bar of 0.40 and 0.38 for predicting no change", "work of separation": "an error in a change of 1.04 J/m², against a bar of 0.45 and 0.54 for predicting no change"}}, "warnings": ["Nothing tests how far the two crystals would react in time, or whether this interface could be grown. Other faces, endings or oxygen contents can give very different values."], "caution": "Some of these results are doubtful; see the notes after them.", "substrate": {"formula": "CaS", "space_group": "Fm-3m", "lattice_lengths_A": [5.684, 5.684, 5.684], "face": "(100)", "cells_in_the_ending": 1, "outer_planes_before_relaxing": "CaS, CaS at 2.8 Å", "on_the_relaxed_bare_face": "each element's outermost atom lies at a depth of 0.0 Å for S and 0.1 Å for Ca", "hse06_gap_eV": 3.4, "r2scan_rvv10_gap_without_spin_orbit_coupling_eV": 2.75, "spin_orbit_coupling_included": false, "bare_ionisation_energy_eV": 5.33, "bare_electron_affinity_eV": 1.93}, "film": {"formula": "MgAg", "space_group": "Pm-3m", "lattice_lengths_A": [3.286, 3.286, 3.286], "face": "(100)", "cells_in_the_ending": 1, "outer_planes_before_relaxing": "Ag, Mg at 1.6 Å", "on_the_relaxed_bare_face": "each element's outermost atom lies at a depth of 0.0 Å for Ag and 1.7 Å for Mg", "note": "The lattice lengths are the unstrained crystal's, and the bare levels the strained film's.", "bare_work_function_eV": 4.14}, "fit": "8 cells of MgAg(100) on 5 of CaS(100), with [01-1] along [01-3], in 80.8 Å² and 134 atoms; the film is strained by −3.3% and −3.3% in the plane and +5.3% along its normal", "values": {"electron_barrier_eV": 0.97, "hole_barrier_eV": 2.42, "work_of_separation_J_per_m2": 0.74, "shortest_distance_across_A": 2.64, "interface_dipole_eV": 1.24}, "standard_errors": {}, "definitions": {"electron_barrier_eV": "The substrate's conduction edge less the Fermi level.", "hole_barrier_eV": "The Fermi level less the substrate's valence edge.", "work_of_separation_J_per_m2": "The energy to part the interface into two relaxed slabs, with the film still strained.", "shortest_distance_across_A": "The shortest distance between an atom of the substrate and one of the film.", "interface_dipole_eV": "How far joining raises the film's levels against the substrate's, from where a common vacuum level puts them."}, "search": ["the learned potential PET-MAD, with D3's dispersion, relaxed 32 placings of 2 pairs of endings, and has a work of separation of 0.77 J/m² for this one", "CaS ends, before relaxing and in one cell of its face, in CaS, CaS at 2.8 Å", "MgAg ends, before relaxing and in one cell of its face, in Ag, Mg at 1.6 Å"], "other_endings": ["in the same DFT with MgAg ending in Mg, Ag at 1.6 Å, which ranks 0.19 J/m² behind: electron barrier 0.31 eV, hole barrier 3.09 eV, dipole +1.25 eV and work of separation 0.52 J/m², with a bare work function of 3.50 eV for MgAg and Mg–S nearest across (its joined cell's furthest atom, of Ag, moved 0.59 Å; less sure, for charge in r²SCAN's own bands)"], "bonding": "shortest distance across 2.64 Å (Ag–S, the film's atom first); contacts within 1.17 times their covalent radii and 0.7 Å of both atoms' shortest: Ag–S 5.0 per nm² at 2.64–2.77 Å, Ag–Ca 8.7 per nm² at 3.08–3.44 Å", "structure": {"cell_A": [[4.019, 8.039, 0.0], [-8.039, 4.019, 0.0], [0.0, 0.0, 44.8]], "symbols": "Ca S Ca S Ca S Ca S Ca S Ca S Ca S Ca S Ca S Ca S Ca S Ca S Ca S Ca S Ca S Ca S Ca S Ca S Ca S Ca S Ca S Ca S Ca S Ca S Ca S Ca S Ca S Ca S Ca S Ca S Ca S Ca S Ca S Ca S Ca S Mg Ag Mg Ag Mg Ag Mg Ag Mg Ag Mg Ag Mg Ag Mg Ag Mg Ag Mg Ag Mg Ag Mg Ag Mg Ag Mg Ag Mg Ag Mg Ag Mg Ag Mg Ag Mg Ag Mg Ag Mg Ag Mg Ag Mg Ag Mg Ag Mg Ag Mg Ag Mg Ag Mg Ag Mg Ag Mg Ag Mg Ag Mg Ag", "substrate_atoms": 70, "positions_from_the_learned_potential_A": [[-4.02, 4.02, 6.62], [-2.01, 6.03, 6.54], [-2.01, 6.03, 9.38], [-4.02, 4.02, 9.42], [-4.02, 4.02, 12.24], [-2.01, 6.03, 12.24], [-2.01, 6.03, 15.08], [-4.02, 4.02, 15.08], [-4.02, 4.02, 17.92], [-2.01, 6.03, 17.92], [-2.0, 6.03, 20.75], [-4.02, 4.02, 20.76], [-4.05, 4.01, 23.55], [-1.99, 6.02, 23.59], [-4.02, 8.04, 6.62], [-2.01, 10.05, 6.54], [-2.01, 10.05, 9.38], [-4.02, 8.04, 9.42], [-4.02, 8.04, 12.24], [-2.01, 10.05, 12.24], [-2.01, 10.05, 15.08], [-4.02, 8.04, 15.08], [-4.02, 8.04, 17.92], [-2.01, 10.05, 17.92], [-2.02, 10.04, 20.74], [-4.02, 8.04, 20.77], [-4.0, 8.0, 23.57], [-2.04, 10.03, 23.56], [-4.02, 12.06, 6.62], [-6.03, 6.03, 6.54], [-6.03, 6.03, 9.38], [-4.02, 12.06, 9.42], [0.0, 0.0, 12.24], [-6.03, 6.03, 12.24], [-6.03, 6.03, 15.08], [0.0, 0.0, 15.08], [0.0, 0.0, 17.92], [-6.03, 6.03, 17.92], [-6.03, 6.03, 20.76], [-0.01, 0.01, 20.77], [-0.02, 0.02, 23.56], [-6.02, 6.01, 23.6], [0.0, 4.02, 6.62], [2.01, 6.03, 6.54], [2.01, 6.03, 9.38], [0.0, 4.02, 9.42], [0.0, 4.02, 12.24], [2.01, 6.03, 12.24], [2.01, 6.03, 15.08], [0.0, 4.02, 15.08], [0.0, 4.02, 17.92], [2.01, 6.03, 17.92], [2.01, 6.03, 20.76], [0.0, 4.02, 20.78], [0.03, 4.03, 23.58], [2.03, 6.05, 23.64], [0.0, 8.04, 6.62], [-2.01, 2.01, 6.54], [-2.01, 2.01, 9.38], [0.0, 8.04, 9.42], [0.0, 8.04, 12.24], [-2.01, 2.01, 12.24], [-2.01, 2.01, 15.08], [0.0, 8.04, 15.08], [0.0, 8.04, 17.92], [-2.01, 2.01, 17.92], [-2.02, 2.01, 20.75], [0.0, 8.04, 20.78], [-0.01, 8.06, 23.6], [-2.04, 2.04, 23.61], [-1.15, 1.25, 38.26], [-7.18, 4.27, 36.62], [-1.15, 1.25, 34.87], [-7.18, 4.27, 33.17], [-1.15, 1.25, 31.44], [-7.16, 4.24, 29.74], [-1.21, 1.17, 28.03], [-7.12, 4.34, 26.48], [0.86, 5.27, 38.26], [-5.17, 8.29, 36.62], [0.86, 5.27, 34.87], [-5.17, 8.29, 33.17], [0.86, 5.27, 31.44], [-5.16, 8.33, 29.74], [0.78, 5.34, 28.01], [-5.27, 8.26, 26.42], [-4.16, 10.3, 38.26], [-2.15, 9.29, 36.62], [-4.16, 10.3, 34.87], [-2.15, 9.29, 33.17], [-4.16, 10.3, 31.44], [-2.12, 9.3, 29.72], [-4.14, 10.29, 27.98], [-2.16, 9.4, 26.13], [-5.17, 3.26, 38.26], [-3.16, 2.26, 36.62], [-5.17, 3.26, 34.87], [-3.16, 2.26, 33.17], [-5.17, 3.26, 31.44], [-3.16, 2.23, 29.74], [-5.08, 3.21, 27.96], [-3.02, 2.24, 26.18], [-6.17, 6.28, 38.26], [-4.16, 5.28, 36.62], [-6.17, 6.28, 34.87], [-4.16, 5.27, 33.17], [-6.17, 6.28, 31.44], [-4.13, 5.28, 29.75], [-6.15, 6.29, 28.16], [-4.25, 5.38, 26.37], [-3.16, 7.28, 38.26], [-1.15, 6.28, 36.62], [-3.16, 7.28, 34.87], [-1.15, 6.28, 33.17], [-3.16, 7.28, 31.44], [-1.17, 6.31, 29.73], [-3.11, 7.36, 27.95], [-1.22, 6.22, 26.15], [-0.15, 8.29, 38.26], [1.87, 7.29, 36.62], [-0.14, 8.29, 34.87], [1.87, 7.28, 33.17], [-0.14, 8.29, 31.44], [1.84, 7.26, 29.74], [-0.15, 8.28, 27.84], [1.91, 7.2, 26.2], [-2.15, 4.27, 38.26], [-0.14, 3.27, 36.62], [-2.15, 4.27, 34.87], [-0.14, 3.26, 33.17], [-2.15, 4.27, 31.44], [-0.19, 3.27, 29.74], [-2.2, 4.29, 27.97], [-0.12, 3.19, 26.53]], "relaxed_positions_A": [[-4.02, 4.02, 6.62], [-2.01, 6.03, 6.54], [-2.01, 6.03, 9.38], [-4.02, 4.02, 9.42], [-4.02, 4.02, 12.24], [-2.01, 6.03, 12.24], [-2.01, 6.03, 15.08], [-4.02, 4.02, 15.08], [-4.02, 4.02, 17.92], [-2.01, 6.03, 17.92], [-2.0, 6.03, 20.75], [-4.02, 4.02, 20.75], [-4.05, 4.01, 23.54], [-1.98, 6.02, 23.58], [-4.02, 8.04, 6.62], [-2.01, 10.05, 6.54], [-2.01, 10.05, 9.38], [-4.02, 8.04, 9.42], [-4.02, 8.04, 12.24], [-2.01, 10.05, 12.24], [-2.01, 10.05, 15.08], [-4.02, 8.04, 15.08], [-4.02, 8.04, 17.92], [-2.01, 10.05, 17.92], [-2.02, 10.04, 20.74], [-4.02, 8.04, 20.76], [-4.0, 8.0, 23.57], [-2.04, 10.02, 23.56], [-4.02, 12.06, 6.62], [-6.03, 6.03, 6.54], [-6.03, 6.03, 9.38], [-4.02, 12.06, 9.42], [0.0, 0.0, 12.24], [-6.03, 6.03, 12.24], [-6.03, 6.03, 15.08], [0.0, 0.0, 15.08], [0.0, 0.0, 17.92], [-6.03, 6.03, 17.92], [-6.03, 6.03, 20.76], [-0.01, 0.0, 20.75], [-0.01, 0.02, 23.56], [-6.02, 6.01, 23.57], [0.0, 4.02, 6.62], [2.01, 6.03, 6.54], [2.01, 6.03, 9.38], [0.0, 4.02, 9.42], [0.0, 4.02, 12.24], [2.01, 6.03, 12.24], [2.01, 6.03, 15.08], [0.0, 4.02, 15.08], [0.0, 4.02, 17.92], [2.01, 6.03, 17.92], [2.01, 6.04, 20.77], [0.01, 4.02, 20.76], [0.03, 4.04, 23.58], [2.03, 6.06, 23.63], [0.0, 8.04, 6.62], [-2.01, 2.01, 6.54], [-2.01, 2.01, 9.38], [0.0, 8.04, 9.42], [0.0, 8.04, 12.24], [-2.01, 2.01, 12.24], [-2.01, 2.01, 15.08], [0.0, 8.04, 15.08], [0.0, 8.04, 17.92], [-2.01, 2.01, 17.92], [-2.02, 2.02, 20.76], [0.0, 8.04, 20.76], [-0.01, 8.06, 23.58], [-2.05, 2.04, 23.6], [-1.15, 1.25, 38.36], [-7.18, 4.26, 36.72], [-1.15, 1.25, 34.97], [-7.18, 4.26, 33.27], [-1.15, 1.25, 31.54], [-7.16, 4.23, 29.82], [-1.2, 1.16, 28.07], [-7.14, 4.34, 26.5], [0.86, 5.27, 38.36], [-5.17, 8.28, 36.72], [0.86, 5.27, 34.97], [-5.17, 8.28, 33.27], [0.86, 5.27, 31.54], [-5.15, 8.32, 29.83], [0.79, 5.33, 28.03], [-5.26, 8.24, 26.43], [-4.16, 10.29, 38.36], [-2.15, 9.29, 36.72], [-4.16, 10.29, 34.97], [-2.15, 9.29, 33.27], [-4.16, 10.29, 31.54], [-2.11, 9.29, 29.79], [-4.14, 10.28, 28.02], [-2.18, 9.42, 26.12], [-5.17, 3.26, 38.36], [-3.16, 2.26, 36.72], [-5.17, 3.26, 34.97], [-3.16, 2.25, 33.27], [-5.17, 3.26, 31.54], [-3.17, 2.22, 29.81], [-5.07, 3.21, 27.97], [-2.98, 2.23, 26.14], [-6.17, 6.27, 38.36], [-4.16, 5.27, 36.72], [-6.17, 6.27, 34.97], [-4.16, 5.27, 33.27], [-6.17, 6.27, 31.54], [-4.13, 5.27, 29.83], [-6.15, 6.29, 28.21], [-4.26, 5.36, 26.38], [-3.16, 7.28, 38.36], [-1.15, 6.27, 36.72], [-3.16, 7.28, 34.97], [-1.15, 6.27, 33.27], [-3.16, 7.28, 31.54], [-1.17, 6.31, 29.8], [-3.11, 7.35, 27.95], [-1.24, 6.16, 26.13], [-0.14, 8.28, 38.36], [1.87, 7.28, 36.72], [-0.14, 8.28, 34.97], [1.87, 7.28, 33.27], [-0.14, 8.28, 31.54], [1.84, 7.27, 29.83], [-0.15, 8.26, 27.79], [1.95, 7.17, 26.17], [-2.15, 4.26, 38.36], [-0.14, 3.26, 36.72], [-2.15, 4.26, 34.97], [-0.14, 3.26, 33.27], [-2.15, 4.26, 31.54], [-0.18, 3.26, 29.82], [-2.19, 4.27, 28.0], [-0.1, 3.2, 26.54]], "largest_force_eV_per_A": 0.017}, "notes_on_the_results": {"known_limit": "Against measurements of liquid metals on crystals with a gap, this method's works of separation did worse than predicting no change. They are those of ideal, clean faces, and can be many times the measured ones, above all on diamond, SiC and nitrides. Our DFT code often warns that a k-mesh, which is shifted off Γ, lacks the crystal's symmetry. For 107 bulk crystals with that warning, the HSE06 gaps were within 0.1 eV of VASP's. Its effect on the slabs is untested. "}, "run_times": ["structure search with the learned potential PET-MAD and D3 (134 atoms): 98 s on 16 vCPUs (AMD EPYC).", "r²SCAN+rVV10 potentials and edges of a bulk crystal in our DFT code (2 atoms): 4 s on 16 vCPUs (AMD EPYC).", "HSE06 band edges of a bulk crystal in our DFT code (2 atoms): 10 s on 16 vCPUs (Intel Xeon).", "r²SCAN+rVV10 relaxation of a slab in our DFT code, 5 runs (64 to 134 atoms): 33 to 527 s each on 16 vCPUs (AMD EPYC, Intel Xeon).", "r²SCAN+rVV10 single point of a slab in our DFT code, 5 runs (64 to 134 atoms): 66 to 517 s each on 16 vCPUs (AMD EPYC, Intel Xeon)."]}